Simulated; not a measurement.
{"series": "Wet etching by HF with H₃PO₄, with 3 further water molecules: Si(OH)₃ bound to SiH₃ through a bridge", "what_changes": "the bridge", "about": "These values are gathered from the members' own records, and the series may have further members that aren't given here. A pair of members is compared in the methods that have both. The methods disagree on it if two put it in opposite orders, each by more than any stated margin, and it's otherwise too close to tell if one is within that margin. Signs are counted likewise. A percentage is null where the mean size is within the margin. Agreement between methods doesn't show that they're right.", "quantities": [{"quantity": "the free-energy barrier at 25 °C, in kJ/mol, as the largest rise from the separate reactants, their complex or an intermediate", "methods_and_checks": ["Each cluster is a free molecule, whose name gives the bond that breaks after a dash, or as atoms 1 and 2 of its SMILES, and one step's rate isn't a film's etch rate. The functionals' values are def2-TZVPD single points by PySCF 2.15.1, in SMD water unless another continuum is named, on B3LYP-D4's structures, which a learned potential proposed, and with B3LYP-D4's vibrations. Any CCSD(T) is Psi4 1.11's DLPNO, with MP2's correction to the basis limit and ωB97M-V's solvation. The separate reactants are the cluster alone, and the etchant with its waters, each at 1 mol/L but for water, which is pure. Every method's barrier is along the path whose top is the lowest found by ωB97M-V, though it may start from a minimum beside that path, and every method's highest free energy is on that same path, which needn't be the lowest by the other methods. These calculations missed their check against measurements. ωB97M-V's barriers are 13 kJ/mol (17%) off on average for molecules in water, and order 49 of 53 clearly different pairs rightly, but its differences are about as far off as the measured ones are large. Against films' etch rates it's 27 kJ/mol (30%) off for Si, Ge and their compounds, and 44 (54%) too low for metals' oxides. It orders only 24 of 35 clear pairs of films rightly, and wrongly makes nitride faster than silica in dilute HF, and Ge slower than Si in H₂O₂.", "The etchant's parts start together, and the cost of bringing them together from a dilute bath is left out."], "members": [{"member": "Si(OH)₃–OSiH₃", "note": "Associative. Its zero leaves out the coming together of HF and H₃PO₄ from a dilute bath, whose free energy is +3 kJ/mol by ωB97M-V at 1 mol/L, from three waters round each.", "ωB97M-V": 52.0, "PBE0-D3(BJ)": 49.8, "r²SCAN-D4": 43.0, "LC-ωPBE-D3(BJ)": 52.8, "ωB97M-V in C-PCM": 58.6}, {"member": "Si(OH)₃–NHSiH₃", "note": "Associative. Its zero leaves out the coming together of HF and H₃PO₄ from a dilute bath, whose free energy is +3 kJ/mol by ωB97M-V at 1 mol/L, from three waters round each.", "ωB97M-V": 42.1, "PBE0-D3(BJ)": 43.1, "r²SCAN-D4": 34.6, "LC-ωPBE-D3(BJ)": 44.4, "ωB97M-V in C-PCM": 49.1}, {"member": "Si(OH)₃–N(SiH₃)₂", "note": "Associative. Its zero leaves out the coming together of HF and H₃PO₄ from a dilute bath, whose free energy is +3 kJ/mol by ωB97M-V at 1 mol/L, from three waters round each.", "ωB97M-V": 58.1, "PBE0-D3(BJ)": 57.2, "r²SCAN-D4": 51.1, "LC-ωPBE-D3(BJ)": 59.3, "ωB97M-V in C-PCM": 62.8}], "agreement": {"margin": 4.0, "all methods": {"on_each_member's_sign": {"agree": 3, "disagree": 0}, "on_each_pair's_order": {"agree": 3, "disagree": 0}}, "PBE0-D3(BJ) against ωB97M-V": {"on_each_member's_sign": {"agree": 3, "disagree": 0}, "on_each_pair's_order": {"agree": 3, "disagree": 0}, "mean_difference": -0.7, "mean_absolute_difference_as_percent_of_the_mean_size": 2.7, "mean_absolute_difference_in_changes_between_members_as_percent_of_their_mean_size": 20.0}, "r²SCAN-D4 against ωB97M-V": {"on_each_member's_sign": {"agree": 3, "disagree": 0}, "on_each_pair's_order": {"agree": 3, "disagree": 0}, "mean_difference": -7.83, "mean_absolute_difference_as_percent_of_the_mean_size": 15.4, "mean_absolute_difference_in_changes_between_members_as_percent_of_their_mean_size": 12.5}, "LC-ωPBE-D3(BJ) against ωB97M-V": {"on_each_member's_sign": {"agree": 3, "disagree": 0}, "on_each_pair's_order": {"agree": 3, "disagree": 0}, "mean_difference": 1.43, "mean_absolute_difference_as_percent_of_the_mean_size": 2.8, "mean_absolute_difference_in_changes_between_members_as_percent_of_their_mean_size": 9.4}, "ωB97M-V in C-PCM against ωB97M-V": {"on_each_member's_sign": {"agree": 3, "disagree": 0}, "on_each_pair's_order": {"agree": 3, "disagree": 0}, "mean_difference": 6.1, "mean_absolute_difference_as_percent_of_the_mean_size": 12.0, "mean_absolute_difference_in_changes_between_members_as_percent_of_their_mean_size": 14.4}}}, {"quantity": "the path's highest free energy above the separate reactants at 25 °C, in kJ/mol", "methods_and_checks": ["Each cluster is a free molecule, whose name gives the bond that breaks after a dash, or as atoms 1 and 2 of its SMILES, and one step's rate isn't a film's etch rate. The functionals' values are def2-TZVPD single points by PySCF 2.15.1, in SMD water unless another continuum is named, on B3LYP-D4's structures, which a learned potential proposed, and with B3LYP-D4's vibrations. Any CCSD(T) is Psi4 1.11's DLPNO, with MP2's correction to the basis limit and ωB97M-V's solvation. The separate reactants are the cluster alone, and the etchant with its waters, each at 1 mol/L but for water, which is pure. Every method's barrier is along the path whose top is the lowest found by ωB97M-V, though it may start from a minimum beside that path, and every method's highest free energy is on that same path, which needn't be the lowest by the other methods. These calculations missed their check against measurements. ωB97M-V's barriers are 13 kJ/mol (17%) off on average for molecules in water, and order 49 of 53 clearly different pairs rightly, but its differences are about as far off as the measured ones are large. Against films' etch rates it's 27 kJ/mol (30%) off for Si, Ge and their compounds, and 44 (54%) too low for metals' oxides. It orders only 24 of 35 clear pairs of films rightly, and wrongly makes nitride faster than silica in dilute HF, and Ge slower than Si in H₂O₂.", "The etchant's parts start together, and the cost of bringing them together from a dilute bath is left out."], "members": [{"member": "Si(OH)₃–OSiH₃", "ωB97M-V": 52.0, "PBE0-D3(BJ)": 49.8, "r²SCAN-D4": 43.0, "LC-ωPBE-D3(BJ)": 52.8, "ωB97M-V in C-PCM": 58.6}, {"member": "Si(OH)₃–NHSiH₃", "ωB97M-V": 42.1, "PBE0-D3(BJ)": 43.1, "r²SCAN-D4": 34.6, "LC-ωPBE-D3(BJ)": 44.4, "ωB97M-V in C-PCM": 49.1}, {"member": "Si(OH)₃–N(SiH₃)₂", "ωB97M-V": 58.1, "PBE0-D3(BJ)": 57.2, "r²SCAN-D4": 51.1, "LC-ωPBE-D3(BJ)": 59.3, "ωB97M-V in C-PCM": 62.8}], "agreement": {"margin": 4.0, "all methods": {"on_each_member's_sign": {"agree": 3, "disagree": 0}, "on_each_pair's_order": {"agree": 3, "disagree": 0}}, "PBE0-D3(BJ) against ωB97M-V": {"on_each_member's_sign": {"agree": 3, "disagree": 0}, "on_each_pair's_order": {"agree": 3, "disagree": 0}, "mean_difference": -0.7, "mean_absolute_difference_as_percent_of_the_mean_size": 2.7, "mean_absolute_difference_in_changes_between_members_as_percent_of_their_mean_size": 20.0}, "r²SCAN-D4 against ωB97M-V": {"on_each_member's_sign": {"agree": 3, "disagree": 0}, "on_each_pair's_order": {"agree": 3, "disagree": 0}, "mean_difference": -7.83, "mean_absolute_difference_as_percent_of_the_mean_size": 15.4, "mean_absolute_difference_in_changes_between_members_as_percent_of_their_mean_size": 12.5}, "LC-ωPBE-D3(BJ) against ωB97M-V": {"on_each_member's_sign": {"agree": 3, "disagree": 0}, "on_each_pair's_order": {"agree": 3, "disagree": 0}, "mean_difference": 1.43, "mean_absolute_difference_as_percent_of_the_mean_size": 2.8, "mean_absolute_difference_in_changes_between_members_as_percent_of_their_mean_size": 9.4}, "ωB97M-V in C-PCM against ωB97M-V": {"on_each_member's_sign": {"agree": 3, "disagree": 0}, "on_each_pair's_order": {"agree": 3, "disagree": 0}, "mean_difference": 6.1, "mean_absolute_difference_as_percent_of_the_mean_size": 12.0, "mean_absolute_difference_in_changes_between_members_as_percent_of_their_mean_size": 14.4}}}]}